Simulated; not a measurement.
{"formula": "HfCuIn", "space_group": "Cmcm", "property": "magnetic ground state among collinear orders", "method": {"name": "r²SCAN", "program": "dft", "known_error": "On metals with no moment on V to Ni or in an f shell in our tests, it told rightly whether a magnet has a net moment or is an antiferromagnet in 4 of 7, gave moments to 7 of 18 that have no magnetic order, and made weak magnets' moments several times too large. Its competing phases and elements may have used any of our builds. Put on one zero, their energies agreed within 0.13 meV per atom in nine of ten, but about one magnetic run in fifty ended in another state."}, "notes": ["The values leave out spin–orbit coupling."], "values": {"magnetic_order": "none", "kind_of_order_is_decided_in_this_method": true, "net_moment_μB_per_formula_unit": 0.0}, "structure": {"cell": {"a": 4.377, "b": 11.19, "c": 4.375}, "sites": [["Hf", "4c", 0, 0.1024, 0.25], ["Cu", "4c", 0, 0.7507, 0.25], ["In", "4c", 0, 0.3995, 0.25]], "relaxed_in": "r²SCAN", "starting_structure": "a guess, made by putting other elements into a known structure and scaling its cell"}, "ground_state": {"method": "r²SCAN", "program": "dft", "energy_above_hull_meV_per_atom": 58}, "notes_on_the_results": {"notes": ["No lower state came from starting with parallel or opposed spins."]}}